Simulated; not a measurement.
{"series": "Adsorption of MoOCl4 on α-Al₂O₃(0001), beyond DFT", "what_changes": "how the surface is ended", "about": "These values are gathered from the members' own records, and the series may have further members that aren't given here. A pair of members is compared in the methods that have both. The methods disagree on it if two put it in opposite orders, each by more than any stated margin, and it's otherwise too close to tell if one is within that margin. Signs are counted likewise. A percentage is null where the mean size is within the margin. Agreement between methods doesn't show that they're right.", "quantities": [{"quantity": "adsorption energy, in eV", "methods_and_checks": ["Plane-wave PAW DFT, with one adsorbate in a periodic slab's cell. A learned potential proposed the poses, r²SCAN+rVV10 relaxed the best, and the other functionals took its lowest structure, which they relaxed again on metals and left as it was elsewhere, so another form may be lower in them. Each value is for the lowest structure found in which the adsorbate stays whole, counted from the clean slab and the free adsorbate, and is negative for binding. A member that reacted in every start, or in effect in its lowest structure, is missing. Reactions weren't searched for and no barrier was calculated, so a member with no remark on a lower product may be only metastable too. Members can also differ in their cell, as each one's coverage shows, and unlike surfaces in their slab's thickness and in how fully they're ended. The methods beyond DFT are single points on r²SCAN+rVV10's structures. The RPA takes the whole slab and PBEsol's orbitals, and rSE adds renormalised single excitations. A CCSD(T)-corrected value is RPA+rSE's on the slab, or failing that r²SCAN+rVV10's, plus CCSD(T)'s difference from it on a capped cluster."], "members": [{"member": "bare α-Al₂O₃(0001)", "note": "0.7 per nm²; Mo bonded to the surface's O at 1.79 Å, with 1 Mo–Cl bond much stretched, with 2 Al–O bonds of the slab opened; in r²SCAN+rVV10 its class is unchecked against measurements; its own record has a doubt; in RPA+rSE its class is unchecked against measurements", "RPA+rSE": -2.91, "RPA": -2.34, "r²SCAN+rVV10": -2.82, "rev-vdW-DF2": -2.64, "RPBE-D3": -2.88, "HSE06-D3": -2.86, "ωB97M-V": -2.7}, {"member": "fluorinated α-Al₂O₃(0001), with 15.3 bridging F per nm²", "note": "0.7 per nm²; no bond to the surface; in r²SCAN+rVV10 its class is unchecked against measurements; in RPA+rSE its class is unchecked against measurements", "RPA+rSE": -0.4, "RPA": -0.31, "r²SCAN+rVV10": -0.46, "rev-vdW-DF2": -0.38, "RPBE-D3": -0.49, "HSE06-D3": -0.66, "ωB97M-V": -0.51}, {"member": "hydroxylated α-Al₂O₃(0001), with 15.3 bridging OH per nm²", "note": "0.7 per nm²; Mo bonded to the surface's O at 1.81 Å, hydrogen-bonded, with 1 Al–O and 1 O–H bonds of the slab opened; in r²SCAN+rVV10 its class is unchecked against measurements; in RPA+rSE its class is unchecked against measurements", "RPA+rSE": -1.2, "RPA": -0.75, "r²SCAN+rVV10": -1.14, "rev-vdW-DF2": -1.07, "RPBE-D3": -1.06, "HSE06-D3": -1.36, "ωB97M-V": -1.05}], "agreement": {"margin": 0.05, "all methods": {"on_each_member's_sign": {"agree": 3, "disagree": 0}, "on_each_pair's_order": {"agree": 3, "disagree": 0}}, "RPA against RPA+rSE": {"on_each_member's_sign": {"agree": 3, "disagree": 0}, "on_each_pair's_order": {"agree": 3, "disagree": 0}, "mean_difference": 0.37, "mean_absolute_difference_as_percent_of_the_mean_size": 24.6, "mean_absolute_difference_in_changes_between_members_as_percent_of_their_mean_size": 19.1}, "r²SCAN+rVV10 against RPA+rSE": {"on_each_member's_sign": {"agree": 3, "disagree": 0}, "on_each_pair's_order": {"agree": 3, "disagree": 0}, "mean_difference": 0.03, "mean_absolute_difference_as_percent_of_the_mean_size": 4.7, "mean_absolute_difference_in_changes_between_members_as_percent_of_their_mean_size": 6.0}, "rev-vdW-DF2 against RPA+rSE": {"on_each_member's_sign": {"agree": 3, "disagree": 0}, "on_each_pair's_order": {"agree": 3, "disagree": 0}, "mean_difference": 0.14, "mean_absolute_difference_as_percent_of_the_mean_size": 9.3, "mean_absolute_difference_in_changes_between_members_as_percent_of_their_mean_size": 10.0}, "RPBE-D3 against RPA+rSE": {"on_each_member's_sign": {"agree": 3, "disagree": 0}, "on_each_pair's_order": {"agree": 3, "disagree": 0}, "mean_difference": 0.0267, "mean_absolute_difference_as_percent_of_the_mean_size": 5.8, "mean_absolute_difference_in_changes_between_members_as_percent_of_their_mean_size": 9.2}, "HSE06-D3 against RPA+rSE": {"on_each_member's_sign": {"agree": 3, "disagree": 0}, "on_each_pair's_order": {"agree": 3, "disagree": 0}, "mean_difference": -0.123, "mean_absolute_difference_as_percent_of_the_mean_size": 10.4, "mean_absolute_difference_in_changes_between_members_as_percent_of_their_mean_size": 12.4}, "ωB97M-V against RPA+rSE": {"on_each_member's_sign": {"agree": 3, "disagree": 0}, "on_each_pair's_order": {"agree": 3, "disagree": 0}, "mean_difference": 0.0833, "mean_absolute_difference_as_percent_of_the_mean_size": 10.4, "mean_absolute_difference_in_changes_between_members_as_percent_of_their_mean_size": 12.7}}}]}